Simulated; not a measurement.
{"material": "R-3m KPrO₂(0001) on P6₃/mmc MoTe₂(0001)", "family": "junctions of semiconductors and insulators", "design": {"substrate": "MoTe2", "film": "KPrO2", "fit": 1}, "method": "One abrupt interface between two stoichiometric slabs in vacuum, at 0 K, with the film strained to the substrate. Indices are on the axes of each space group's standard setting. Each crystal was relaxed beforehand in r²SCAN+rVV10 in VASP. The learned potential PET-MAD ranked its faces and endings, and with D3 chose the arrangement, and but for magnetic metals and some other magnets set the film's thinning and inner displacements and each slab's far face, which DFT holds as they are. r²SCAN+rVV10 in our DFT code (PAW, 480 eV, dipole correction) relaxed up to 6 Å on each side of the interface, and the same atoms of each slab alone, for up to three pairs of endings. The values are those of the pair with the highest work of separation less the cost of its two cuts, which is the potential's less what the bare slabs gain in DFT. Band edges are those of the unstrained bulk crystals in HSE06, plus any spin–orbit shift from r²SCAN in VASP, lined up by the atoms' potentials in each slab's middle, and followed to the interface along any field there.", "check_against_measurements": {"summary": "The valence offsets were compared with published measurements on 103 pairs, whatever face was measured, and the conduction offsets on 40, many of them derived from measured gaps. They were 0.91 and 0.93 eV off (root mean square). Half of the valence offsets were within 0.38 eV, but 19 missed by over 1 eV, and the worst by 3.9 eV. Sorted afterwards, those with a face that is said to be made neutral by a partly filled plane, or with a warning of a field, did no better than predicting no change, and those with a gap of over 6 eV were about 1.2 eV off. The work and the dipole are unchecked. About a fifth of the library was added after this comparison: most of its magnets, ordered alloys and semimetals, every crystal of over 24 atoms, and those with Pr, Nd or a noble gas.", "properties": {"valence offset": {"bar": "missed, with a mean error in a change of 0.92 eV, against a bar of 0.35 and 1.76 for predicting no change", "least_change_taken_as_resolved": "0.95 eV"}, "conduction offset": {"bar": "missed, with a mean error in a change of 0.70 eV, against a bar of 0.35 and 1.42 for predicting no change", "least_change_taken_as_resolved": "0.95 eV"}}}, "warnings": ["The 4f electrons of Pr are held in the core, as for a trivalent atom, by pslibrary's PAW files with an added f projector that was set by agreement with VASP.", "In real KPrO₂, 4f levels can lie inside this gap, which may then be narrower by over 1 eV, with a higher valence edge, and neither code has them.", "Nothing tests how far the two crystals would react in time, or whether this interface could be grown. Other faces, endings or oxygen contents can give very different values."], "caution": "Some of these results are doubtful; see the notes after them.", "substrate": {"formula": "MoTe2", "space_group": "P6_3/mmc", "lattice_lengths_A": [3.546, 3.546, 14.239], "face": "(0001)", "cells_in_the_ending": 1, "outer_planes_before_relaxing": "Te, Mo at 1.8 Å", "on_the_relaxed_bare_face": "each element's outermost atom lies at a depth of 0.0 Å for Te and 1.8 Å for Mo", "hse06_gap_eV": 1.21, "r2scan_rvv10_gap_without_spin_orbit_coupling_eV": 0.9, "spin_orbit_coupling_included": true, "bare_ionisation_energy_eV": 5.14, "bare_electron_affinity_eV": 3.93}, "film": {"formula": "KPrO2", "space_group": "R-3m", "lattice_lengths_A": [3.647, 3.647, 18.618], "face": "(0001)", "cells_in_the_ending": 2, "outer_planes_before_relaxing": "K, O₂ at 1.9 Å", "on_the_relaxed_bare_face": "each element's outermost atom lies at a depth of 0.0 Å for K, 1.5 Å for O and 2.7 Å for Pr", "note": "The lattice lengths are the unstrained crystal's, and the bare levels the strained film's.", "hse06_gap_eV": 5.02, "r2scan_rvv10_gap_without_spin_orbit_coupling_eV": 4.01, "spin_orbit_coupling_included": true, "bare_ionisation_energy_eV": 2.38, "bare_electron_affinity_eV": -2.65}, "fit": "2 cells of KPrO₂(0001) on 2 of MoTe₂(0001), with [11-20] along [11-20], in 21.8 Å² and 48 atoms; the film is strained by −2.8% and −2.8% in the plane and +2.0% along its normal", "values": {"valence_offset_eV": 0.29, "conduction_offset_eV": 4.11, "work_of_separation_J_per_m2": 0.28, "shortest_distance_across_A": 3.71, "interface_dipole_eV": -2.47, "alignment": "staggered (type II), with the lower conduction edge in MoTe₂ and the higher valence edge in KPrO₂"}, "standard_errors": {}, "definitions": {"valence_offset_eV": "The film's valence edge less the substrate's.", "conduction_offset_eV": "The film's conduction edge less the substrate's.", "work_of_separation_J_per_m2": "The energy to part the interface into two relaxed slabs, with the film still strained.", "shortest_distance_across_A": "The shortest distance between an atom of the substrate and one of the film.", "interface_dipole_eV": "How far joining raises the film's levels against the substrate's, from where a common vacuum level puts them."}, "search": ["the learned potential PET-MAD, with D3's dispersion, relaxed 32 placings, and has a work of separation of 0.67 J/m² for this one", "MoTe₂ ends, before relaxing and in one cell of its face, in Te, Mo at 1.8 Å", "KPrO₂(0001) is made neutral by a partly filled outer plane, and ends, before relaxing and in 2 cells of its face, in K, O₂ at 1.9 Å", "the potential has no spin, and was given La in place of Pr"], "other_endings": [], "bonding": "shortest distance across 3.71 Å (K–Te, the film's atom first); contacts within 1.17 times their covalent radii and 0.7 Å of both atoms' shortest: K–Te 13.8 per nm² at 3.71–3.75 Å", "structure": {"cell_A": [[3.546, 0.0, 0.0], [0.0, 6.142, 0.0], [0.0, 0.0, 60.48]], "symbols": "Te Mo Te Te Mo Te Te Mo Te Te Mo Te Te Mo Te Te Mo Te Te Mo Te Te Mo Te K O O Pr Pr O O K K O O Pr Pr O O K K O O Pr Pr O O K", "substrate_atoms": 24, "positions_from_the_learned_potential_A": [[1.77, 1.02, 7.05], [3.54, 2.05, 8.84], [1.77, 1.02, 10.64], [0.0, 2.05, 14.12], [1.77, 1.02, 15.91], [0.0, 2.05, 17.71], [1.77, 1.02, 21.24], [0.0, 2.05, 23.03], [1.77, 1.02, 24.83], [0.01, 2.07, 28.32], [1.78, 1.03, 30.11], [0.01, 2.07, 31.88], [3.54, 4.09, 7.05], [1.77, 5.12, 8.84], [3.54, 4.09, 10.64], [1.77, 5.12, 14.12], [3.55, 4.09, 15.91], [1.77, 5.12, 17.71], [3.55, 4.09, 21.24], [1.77, 5.12, 23.03], [3.55, 4.09, 24.83], [1.78, 5.14, 28.31], [0.01, 4.12, 30.11], [1.78, 5.13, 31.9], [1.79, 1.52, 53.43], [1.79, 3.29, 51.62], [0.01, 0.41, 51.83], [1.78, 5.4, 50.64], [0.01, 2.34, 50.35], [1.78, 1.25, 49.15], [0.01, 4.45, 49.26], [0.01, 0.28, 47.33], [1.79, 3.35, 47.33], [0.01, 2.33, 45.43], [1.79, 5.4, 45.43], [0.01, 4.38, 44.16], [1.79, 1.31, 44.16], [0.01, 0.28, 42.9], [1.78, 3.35, 42.9], [1.79, 5.4, 41.0], [0.01, 2.33, 41.0], [1.79, 1.36, 39.22], [0.02, 4.31, 39.12], [1.79, 3.36, 37.71], [0.02, 0.28, 38.0], [1.8, 5.47, 36.77], [0.02, 2.2, 36.58], [1.8, 1.08, 34.86]], "relaxed_positions_A": [[1.77, 1.02, 7.05], [3.54, 2.05, 8.84], [1.77, 1.02, 10.64], [0.0, 2.05, 14.12], [1.77, 1.02, 15.91], [0.0, 2.05, 17.71], [1.77, 1.02, 21.24], [0.0, 2.05, 23.03], [1.77, 1.02, 24.83], [0.01, 2.06, 28.29], [1.78, 1.02, 30.08], [0.01, 2.06, 31.86], [3.54, 4.09, 7.05], [1.77, 5.12, 8.84], [3.54, 4.09, 10.64], [1.77, 5.12, 14.12], [3.55, 4.09, 15.91], [1.77, 5.12, 17.71], [3.55, 4.09, 21.24], [1.77, 5.12, 23.03], [3.55, 4.09, 24.83], [1.78, 5.13, 28.28], [0.01, 4.12, 30.08], [1.78, 5.12, 31.88], [1.79, 1.52, 53.5], [1.8, 3.29, 51.69], [0.02, 0.41, 51.9], [1.79, 5.4, 50.71], [0.02, 2.34, 50.42], [1.79, 1.25, 49.22], [0.02, 4.45, 49.32], [0.02, 0.28, 47.4], [1.79, 3.35, 47.4], [0.02, 2.33, 45.5], [1.79, 5.4, 45.5], [0.02, 4.38, 44.23], [1.79, 1.31, 44.23], [0.02, 0.28, 42.97], [1.79, 3.35, 42.97], [1.79, 5.4, 41.07], [0.02, 2.33, 41.07], [1.79, 1.36, 39.23], [0.02, 4.3, 39.12], [1.79, 3.36, 37.75], [0.02, 0.27, 38.04], [1.79, 5.48, 36.77], [0.02, 2.19, 36.59], [1.79, 1.1, 34.98]], "largest_force_eV_per_A": 0.013}, "notes_on_the_results": {"warnings": ["In the slab of KPrO₂, the elements' potentials have shifted from the bulk's by amounts that differ by 0.28 eV, and their mean places its edges.", "Alone, the slab of KPrO₂ has states deep in its gap, as a face that isn't fully reconstructed does. Its bare levels, the dipole and the work may therefore be far from a real surface's, and so may the line-up where the crystals hardly bond."]}, "run_times": ["structure search with the learned potential PET-MAD and D3 (48 atoms): 71 s on 16 vCPUs (AMD EPYC).", "r²SCAN+rVV10 potentials and edges of a bulk crystal in our DFT code, 2 runs (4 to 6 atoms): 4 to 7 s each on 16 vCPUs (AMD EPYC).", "HSE06 band edges of a bulk crystal in our DFT code (6 atoms): 31 s on 16 vCPUs (Intel Xeon).", "HSE06 band edges of a bulk crystal in our DFT code (4 atoms): 38 s on 16 vCPUs (AMD EPYC).", "r²SCAN+rVV10 relaxation of a slab in our DFT code, 3 runs (24 to 48 atoms): 24 to 445 s each on 16 vCPUs (AMD EPYC).", "r²SCAN+rVV10 single point of a slab in our DFT code, 3 runs (24 to 48 atoms): 12 to 213 s each on 16 vCPUs (AMD EPYC, Intel Xeon)."]}